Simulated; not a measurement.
{"material": "Fm-3m PbSe(100) on P-3m1 CaMg₂N₂(0001)", "family": "junctions of semiconductors and insulators", "design": {"substrate": "CaMg2N2", "film": "PbSe", "fit": 1}, "method": "One abrupt interface between two stoichiometric slabs in vacuum, at 0 K, with the film strained to the substrate. Indices are on the axes of each space group's standard setting. Each crystal was relaxed beforehand in r²SCAN+rVV10 in VASP. The learned potential PET-MAD ranked its faces and endings, and with D3 chose the arrangement, and but for magnetic metals and some other magnets set the film's thinning and inner displacements and each slab's far face, which DFT holds as they are. r²SCAN+rVV10 in our DFT code (PAW, 480 eV, dipole correction) relaxed up to 6 Å on each side of the interface, and the same atoms of each slab alone, for up to three pairs of endings. The values are those of the pair with the highest work of separation less the cost of its two cuts, which is the potential's less what the bare slabs gain in DFT. Band edges are those of the unstrained bulk crystals in HSE06, plus any spin–orbit shift, lined up by the atoms' potentials in each slab's middle, and followed to the interface along any field there. The spin–orbit shifts of PbSe are HSE06's own, on that build. They're how far the whole zone's edges move, against the mean potential, when the coupling is turned on.", "check_against_measurements": {"summary": "The valence offsets were compared with published measurements on 103 pairs, whatever face was measured, and the conduction offsets on 40, many of them derived from measured gaps. They were 0.91 and 0.93 eV off (root mean square). Half of the valence offsets were within 0.38 eV, but 19 missed by over 1 eV, and the worst by 3.9 eV. Sorted afterwards, those with a face that is said to be made neutral by a partly filled plane, or with a warning of a field, did no better than predicting no change, and those with a gap of over 6 eV were about 1.2 eV off. The work and the dipole are unchecked. About a fifth of the library was added after this comparison: most of its magnets, ordered alloys and semimetals, every crystal of over 24 atoms, and those with Pr, Nd or a noble gas.", "properties": {"valence offset": {"bar": "missed, with a mean error in a change of 0.92 eV, against a bar of 0.35 and 1.76 for predicting no change", "least_change_taken_as_resolved": "0.95 eV"}, "conduction offset": {"bar": "missed, with a mean error in a change of 0.70 eV, against a bar of 0.35 and 1.42 for predicting no change", "least_change_taken_as_resolved": "0.95 eV"}}}, "known_limit": "Our DFT code often warns that a k-mesh, which is shifted off Γ, lacks the crystal's symmetry. For 107 bulk crystals with that warning, the HSE06 gaps were within 0.1 eV of VASP's. Its effect on the slabs is untested.", "warnings": ["Nothing tests how far the two crystals would react in time, or whether this interface could be grown. Other faces, endings or oxygen contents can give very different values."], "caution": "Some of these results are doubtful; see the notes after them.", "substrate": {"formula": "CaMg2N2", "space_group": "P-3m1", "lattice_lengths_A": [3.523, 3.523, 6.041], "face": "(0001)", "cells_in_the_ending": 1, "outer_planes_before_relaxing": "Mg, N at 0.6 Å, Ca at 2.2 Å", "on_the_relaxed_bare_face": "each element's outermost atom lies at a depth of 0.0 Å for Mg, 0.6 Å for N and 2.2 Å for Ca", "hse06_gap_eV": 3.31, "r2scan_rvv10_gap_without_spin_orbit_coupling_eV": 2.78, "spin_orbit_coupling_included": false, "bare_ionisation_energy_eV": 3.78, "bare_electron_affinity_eV": 0.47}, "film": {"formula": "PbSe", "space_group": "Fm-3m", "lattice_lengths_A": [6.145, 6.145, 6.145], "face": "(100)", "cells_in_the_ending": 1, "outer_planes_before_relaxing": "PbSe, PbSe at 3.1 Å", "on_the_relaxed_bare_face": "each element's outermost atom lies at a depth of 0.0 Å for Se and 0.0 Å for Pb", "note": "The lattice lengths are the unstrained crystal's, and the bare levels the strained film's.", "hse06_gap_eV": 0.15, "r2scan_rvv10_gap_without_spin_orbit_coupling_eV": 0.57, "spin_orbit_coupling_included": true, "bare_ionisation_energy_eV": 4.43, "bare_electron_affinity_eV": 4.27}, "fit": "3 cells of PbSe(100) on 5 of CaMg₂N₂(0001), with [001] along [1-100], in 53.7 Å² and 123 atoms; the film is strained by −0.7% and −4.4% in the plane and +0.9% along its normal", "values": {"valence_offset_eV": 0.22, "conduction_offset_eV": -2.93, "work_of_separation_J_per_m2": 0.71, "shortest_distance_across_A": 2.45, "interface_dipole_eV": 0.87, "alignment": "straddling (type I), with the lower conduction edge in PbSe and the higher valence edge in PbSe"}, "standard_errors": {}, "definitions": {"valence_offset_eV": "The film's valence edge less the substrate's.", "conduction_offset_eV": "The film's conduction edge less the substrate's.", "work_of_separation_J_per_m2": "The energy to part the interface into two relaxed slabs, with the film still strained.", "shortest_distance_across_A": "The shortest distance between an atom of the substrate and one of the film.", "interface_dipole_eV": "How far joining raises the film's levels against the substrate's, from where a common vacuum level puts them."}, "search": ["the learned potential PET-MAD, with D3's dispersion, relaxed 32 placings, and has a work of separation of 0.84 J/m² for this one", "CaMg₂N₂ ends, before relaxing and in one cell of its face, in Mg, N at 0.6 Å, Ca at 2.2 Å", "PbSe ends, before relaxing and in one cell of its face, in PbSe, PbSe at 3.1 Å"], "other_endings": [], "bonding": "shortest distance across 2.45 Å (Pb–N, the film's atom first); contacts within 1.17 times their covalent radii and 0.7 Å of both atoms' shortest: Pb–N 1.9 per nm² at 2.45 Å, Se–Mg 5.6 per nm² at 2.73–2.88 Å, Pb–Mg 7.4 per nm² at 3.12–3.16 Å", "structure": {"cell_A": [[0.0, 6.102, 0.0], [-8.808, -3.051, 0.0], [0.0, 0.0, 56.0]], "symbols": "Mg N Ca N Mg Mg N Ca N Mg Mg N Ca N Mg Mg N Ca N Mg Mg N Ca N Mg Mg N Ca N Mg Mg N Ca N Mg Mg N Ca N Mg Mg N Ca N Mg Mg N Ca N Mg Mg N Ca N Mg Mg N Ca N Mg Mg N Ca N Mg Mg N Ca N Mg Mg N Ca N Mg Pb Se Pb Se Pb Se Pb Se Pb Se Pb Se Pb Se Pb Se Pb Se Pb Se Pb Se Pb Se Pb Se Pb Se Pb Se Pb Se Pb Se Pb Se Pb Se Pb Se Pb Se Pb Se Pb Se Pb Se", "substrate_atoms": 75, "positions_from_the_learned_potential_A": [[-5.28, 1.02, 7.57], [-7.05, 2.04, 8.16], [-7.04, 0.0, 9.76], [-5.28, 1.02, 11.39], [-7.05, 2.03, 11.93], [-5.28, 1.02, 13.62], [-7.05, 2.03, 14.18], [-7.05, -0.0, 15.8], [-5.28, 1.02, 17.41], [-7.05, 2.03, 17.97], [-5.28, 1.02, 19.66], [-7.06, 2.03, 20.18], [-7.06, -0.01, 21.78], [-5.3, 1.01, 23.26], [-7.0, 2.05, 23.93], [-1.76, 1.02, 7.57], [-3.52, 2.04, 8.16], [-3.52, 0.0, 9.76], [-1.76, 1.02, 11.39], [-3.52, 2.03, 11.93], [-1.76, 1.02, 13.62], [-3.52, 2.03, 14.18], [-3.52, -0.0, 15.8], [-1.76, 1.02, 17.41], [-3.52, 2.03, 17.97], [-1.76, 1.02, 19.68], [-3.51, 2.03, 20.21], [-3.57, -0.02, 21.83], [-1.75, 1.07, 24.07], [-3.7, 2.07, 24.15], [-3.52, 4.07, 7.57], [-5.28, -1.02, 8.16], [-5.28, 3.06, 9.76], [-3.52, 4.07, 11.39], [-5.28, -1.02, 11.93], [-3.52, 4.07, 13.62], [-5.28, -1.02, 14.18], [-5.28, 3.05, 15.8], [-3.52, 4.07, 17.41], [-5.28, -1.02, 17.97], [-3.51, 4.06, 19.66], [-5.27, -1.02, 20.18], [-5.26, 3.04, 21.78], [-3.54, 4.08, 23.39], [-5.33, -1.0, 23.94], [-7.05, -2.03, 7.57], [-8.81, -1.02, 8.16], [-8.8, -3.05, 9.76], [-7.05, -2.03, 11.39], [-8.81, -1.02, 11.93], [-7.05, -2.03, 13.62], [-0.0, 2.03, 14.18], [0.0, 0.0, 15.8], [-7.05, -2.03, 17.41], [-0.0, 2.03, 17.97], [-7.05, -2.03, 19.66], [-0.01, 2.03, 20.21], [-8.76, 3.03, 21.84], [-7.03, -2.04, 23.25], [-8.62, -0.98, 24.14], [-8.81, 1.02, 7.57], [-1.76, 5.09, 8.16], [-1.75, 3.06, 9.76], [-8.81, 1.02, 11.39], [-1.76, 5.09, 11.93], [-0.0, 4.07, 13.62], [-1.76, 5.09, 14.18], [-1.76, 3.05, 15.8], [-0.0, 4.07, 17.41], [-1.76, 5.09, 17.97], [-0.01, 4.07, 19.66], [-1.76, 5.09, 20.24], [-1.76, 3.11, 21.91], [-8.78, 1.02, 23.38], [-1.75, 4.97, 24.22], [-4.66, 1.51, 48.42], [-4.66, -1.54, 48.43], [-4.66, -1.53, 45.51], [-4.66, 1.51, 45.51], [-4.66, 1.52, 42.31], [-4.66, -1.53, 42.31], [-4.66, -1.53, 39.21], [-4.66, 1.52, 39.21], [-4.66, 1.52, 36.11], [-4.66, -1.53, 36.11], [-4.66, -1.53, 33.02], [-4.66, 1.52, 33.02], [-4.58, 1.55, 29.87], [-4.68, -1.5, 29.83], [-4.59, 4.51, 26.97], [-4.68, 1.63, 26.8], [-1.72, 4.56, 48.42], [-1.72, 1.51, 48.43], [-1.72, 1.52, 45.51], [-1.72, 4.56, 45.51], [-1.72, 4.57, 42.31], [-1.72, 1.52, 42.31], [-1.72, 1.52, 39.21], [-1.72, 4.57, 39.21], [-1.72, 4.57, 36.11], [-1.72, 1.52, 36.11], [-1.72, 1.52, 33.02], [-1.72, 4.57, 33.02], [-1.72, 4.57, 29.94], [-1.72, 1.51, 30.0], [-1.73, 1.24, 26.48], [-1.72, 4.35, 26.89], [-7.6, -1.54, 48.42], [-7.59, 1.51, 48.43], [-7.59, 1.52, 45.51], [-7.59, -1.54, 45.51], [-7.6, -1.53, 42.31], [-7.6, 1.52, 42.31], [-7.6, 1.52, 39.21], [-7.6, -1.53, 39.21], [-7.6, -1.53, 36.11], [-7.6, 1.52, 36.11], [-7.6, 1.52, 33.02], [-7.6, -1.53, 33.02], [-7.67, -1.49, 29.86], [-7.58, 1.56, 29.82], [-7.66, 1.46, 26.96], [-7.58, -1.41, 26.78]], "relaxed_positions_A": [[-5.28, 1.02, 7.57], [-7.05, 2.04, 8.16], [-7.04, 0.0, 9.76], [-5.28, 1.02, 11.39], [-7.05, 2.03, 11.93], [-5.28, 1.02, 13.62], [-7.05, 2.03, 14.18], [-7.05, 0.0, 15.8], [-5.28, 1.02, 17.41], [-7.05, 2.03, 17.97], [-5.28, 1.01, 19.67], [-7.06, 2.03, 20.2], [-7.06, -0.01, 21.8], [-5.3, 1.01, 23.27], [-7.0, 2.06, 23.96], [-1.76, 1.02, 7.57], [-3.52, 2.04, 8.16], [-3.52, 0.0, 9.76], [-1.76, 1.02, 11.39], [-3.52, 2.03, 11.93], [-1.76, 1.02, 13.62], [-3.52, 2.03, 14.18], [-3.52, 0.0, 15.8], [-1.76, 1.02, 17.41], [-3.52, 2.03, 17.97], [-1.76, 1.02, 19.69], [-3.51, 2.03, 20.24], [-3.57, -0.02, 21.85], [-1.76, 1.06, 24.03], [-3.7, 2.06, 24.16], [-3.52, 4.07, 7.57], [-5.28, -1.02, 8.16], [-5.28, 3.06, 9.76], [-3.52, 4.07, 11.39], [-5.28, -1.02, 11.93], [-3.52, 4.07, 13.62], [-5.28, -1.02, 14.18], [-5.28, 3.05, 15.8], [-3.52, 4.07, 17.41], [-5.28, -1.02, 17.97], [-3.51, 4.07, 19.67], [-5.27, -1.02, 20.2], [-5.27, 3.04, 21.8], [-3.55, 4.08, 23.42], [-5.33, -1.0, 23.96], [-7.05, -2.03, 7.57], [-8.81, -1.02, 8.16], [-8.8, -3.05, 9.76], [-7.05, -2.03, 11.39], [-8.81, -1.02, 11.93], [-7.05, -2.03, 13.62], [0.0, 2.03, 14.18], [0.0, 0.0, 15.8], [-7.05, -2.03, 17.41], [0.0, 2.03, 17.97], [-7.05, -2.04, 19.67], [-0.01, 2.03, 20.24], [-8.76, 3.03, 21.85], [-7.03, -2.04, 23.26], [-8.63, -0.98, 24.15], [-8.81, 1.02, 7.57], [-1.76, 5.09, 8.16], [-1.75, 3.06, 9.76], [-8.81, 1.02, 11.39], [-1.76, 5.09, 11.93], [0.0, 4.07, 13.62], [-1.76, 5.09, 14.18], [-1.76, 3.05, 15.8], [0.0, 4.07, 17.41], [-1.76, 5.09, 17.97], [-0.01, 4.07, 19.67], [-1.76, 5.09, 20.27], [-1.76, 3.11, 21.92], [-8.78, 1.03, 23.41], [-1.76, 4.98, 24.24], [-4.66, 1.54, 48.43], [-4.66, -1.52, 48.43], [-4.66, -1.51, 45.52], [-4.66, 1.54, 45.51], [-4.66, 1.55, 42.31], [-4.66, -1.5, 42.31], [-4.66, -1.5, 39.21], [-4.66, 1.55, 39.21], [-4.66, 1.55, 36.12], [-4.66, -1.5, 36.12], [-4.66, -1.5, 33.02], [-4.66, 1.55, 33.02], [-4.59, 1.56, 29.88], [-4.68, -1.49, 29.86], [-4.6, 4.49, 26.98], [-4.67, 1.62, 26.82], [-1.73, 4.59, 48.43], [-1.72, 1.53, 48.43], [-1.72, 1.54, 45.52], [-1.72, 4.59, 45.51], [-1.73, 4.6, 42.31], [-1.73, 1.55, 42.31], [-1.73, 1.55, 39.21], [-1.73, 4.6, 39.21], [-1.73, 4.6, 36.12], [-1.73, 1.55, 36.12], [-1.73, 1.55, 33.02], [-1.73, 4.6, 33.02], [-1.73, 4.58, 29.96], [-1.72, 1.53, 30.0], [-1.74, 1.26, 26.47], [-1.73, 4.4, 26.9], [-7.6, -1.51, 48.43], [-7.59, 1.53, 48.43], [-7.59, 1.54, 45.52], [-7.59, -1.51, 45.51], [-7.6, -1.5, 42.31], [-7.6, 1.55, 42.31], [-7.6, 1.55, 39.21], [-7.6, -1.5, 39.21], [-7.6, -1.5, 36.12], [-7.6, 1.55, 36.12], [-7.6, 1.55, 33.02], [-7.6, -1.5, 33.02], [-7.66, -1.5, 29.87], [-7.58, 1.56, 29.85], [-7.66, 1.44, 26.97], [-7.59, -1.44, 26.8]], "largest_force_eV_per_A": 0.047}, "notes_on_the_results": {"warnings": ["Spin–orbit coupling may close or invert PbSe's gap, so its edges may be out by a few tenths of an eV.", "The comparison with measurements had no search of the whole zone, and took every spin–orbit shift from r²SCAN, so it doesn't test how the edges of PbSe are found here."]}, "run_times": ["structure search with the learned potential PET-MAD and D3 (123 atoms): 142 s on 16 vCPUs (Intel Xeon).", "r²SCAN+rVV10 potentials and edges of a bulk crystal in our DFT code, 2 runs (2 to 5 atoms): 4 to 5 s each on 16 vCPUs (AMD EPYC).", "HSE06 band edges of a bulk crystal in our DFT code, 2 runs (2 to 5 atoms): 5 to 6 s each on 16 vCPUs (AMD EPYC).", "r²SCAN+rVV10 relaxation of a slab in our DFT code, 3 runs (48 to 123 atoms): 33 to 520 s each on 16 vCPUs (AMD EPYC, Intel Xeon).", "r²SCAN+rVV10 single point of a slab in our DFT code, 3 runs (48 to 123 atoms): 29 to 351 s each on 16 vCPUs (AMD EPYC, Intel Xeon).", "HSE06 band edges of CaMg₂N₂, at listed points and over the zone, in our DFT code (5 atoms): 10 s on 16 vCPUs (AMD EPYC).", "HSE06 band edges of PbSe, at listed points and over the zone, in our DFT code (2 atoms): 9 s on 16 vCPUs (Intel Xeon).", "HSE06 band edges of PbSe over the zone, without and with spin–orbit coupling, each started from r²SCAN, in our DFT code (2 atoms): 41 s on 16 vCPUs (Intel Xeon)."]}